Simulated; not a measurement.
{"material": "Pnnm NiSb₂(010) on Pna2₁ MgGeN₂(010)", "family": "metals on semiconductors and insulators", "design": {"substrate": "MgGeN2", "film": "NiSb2", "fit": 1}, "method": "One abrupt interface between two stoichiometric slabs in vacuum, at 0 K, with the film strained to the substrate. Indices are on the axes of each space group's standard setting. Each crystal was relaxed beforehand in r²SCAN+rVV10 in VASP. The learned potential PET-MAD ranked its faces and endings, and with D3 chose the arrangement, and but for magnetic metals and some other magnets set the film's thinning and inner displacements and each slab's far face, which DFT holds as they are. r²SCAN+rVV10 in our DFT code (PAW, 480 eV, dipole correction) relaxed up to 6 Å on each side of the interface, and the same atoms of each slab alone, for up to three pairs of endings. The values are those of the pair with the highest work of separation less the cost of its two cuts, which is the potential's less what the bare slabs gain in DFT. Band edges are those of the unstrained bulk crystals in HSE06, plus any spin–orbit shift from r²SCAN in VASP, lined up by the atoms' potentials in each slab's middle, and followed to the interface along any field there.", "check_against_measurements": {"summary": "The barriers were compared with published measurements on 249 pairs, whatever face was measured and with a pair's two barriers related by its measured gap, and were 0.45 eV off for electrons and 0.53 for holes (root mean square), with the largest misses on wide gaps. Their differences between two substrates under one metal beat predicting none, though for electrons only narrowly without the gaps of over 5 eV, but those between two metals on one substrate didn't: they were 0.44 eV off against 0.38, though 70% of those measured at 0.2 eV or more had the right sign. The works were compared with those of 62 pairs, mostly from liquid drops on ceramics or glass and then raised by 28% (the median by which the solid metals' calculated surface energies exceed their liquids' measured surface tensions), and were 0.76 J/m² too high on average, most of all on nitrides, SiC and diamond, and their differences were worse than predicting none (1.04 against 0.54 J/m²). The dipole is unchecked. Where two metals' barriers were calculated to differ by 0.65 eV or more, the measured difference was typically a third of that, so a ranking of metals is the calculation's, and may not hold in real contacts. The 25 electron barriers that were calculated at 0.6 eV or less, with 1.5 eV or more for holes, were 0.5 eV too low on average. About a fifth of the library was added after this comparison: most of its magnets, ordered alloys and semimetals, every crystal of over 24 atoms, and those with Pr, Nd or a noble gas. Eleven electron barriers with those metals, seven of them Cr's, were then 0.77 eV off, or 0.43 without Cr on BN, which was 2.2 eV too low. Three more were stopped unfinished.", "properties": {"electron barrier": {"bar": "missed, with an error in a change of substrate of 0.63 eV, against a bar of 0.40 and 1.31 for predicting no change", "least_change_taken_as_resolved": "0.65 eV"}, "hole barrier": {"bar": "missed, with an error in a change of substrate of 0.80 eV, against a bar of 0.40 and 1.71 for predicting no change", "least_change_taken_as_resolved": "0.8 eV"}}, "failed": {"a barrier's change between two metals on one substrate": "an error of 0.44 eV, against a bar of 0.40 and 0.38 for predicting no change", "work of separation": "an error in a change of 1.04 J/m², against a bar of 0.45 and 0.54 for predicting no change"}}, "known_limit": "Against measurements of liquid metals on crystals with a gap, this method's works of separation did worse than predicting no change. They are those of ideal, clean faces, and can be many times the measured ones, above all on diamond, SiC and nitrides.", "warnings": ["Nothing tests how far the two crystals would react in time, or whether this interface could be grown. Other faces, endings or oxygen contents can give very different values."], "substrate": {"formula": "MgGeN2", "space_group": "Pna2_1", "lattice_lengths_A": [5.491, 6.593, 5.162], "face": "(010)", "cells_in_the_ending": 1, "outer_planes_before_relaxing": "MgGeN₂, MgGeN₂ at 1.8 Å", "on_the_relaxed_bare_face": "each element's outermost atom lies at a depth of 0.0 Å for N, 0.2 Å for Mg and 0.4 Å for Ge", "hse06_gap_eV": 4.17, "r2scan_rvv10_gap_without_spin_orbit_coupling_eV": 3.33, "spin_orbit_coupling_included": true, "bare_ionisation_energy_eV": 6.53, "bare_electron_affinity_eV": 2.37}, "film": {"formula": "NiSb2", "space_group": "Pnnm", "lattice_lengths_A": [5.172, 6.294, 3.848], "face": "(010)", "cells_in_the_ending": 1, "outer_planes_before_relaxing": "Sb, Ni at 0.9 Å, Sb at 1.8 Å", "on_the_relaxed_bare_face": "each element's outermost atom lies at a depth of 0.0 Å for Sb and 1.2 Å for Ni", "note": "The lattice lengths are the unstrained crystal's, and the bare levels the strained film's.", "bare_work_function_eV": 4.94}, "fit": "3 cells of NiSb₂(010) on 2 of MgGeN₂(010), with [100] along [001], in 56.7 Å² and 132 atoms; the film is strained by −0.2% and −4.9% in the plane and +2.0% along its normal", "values": {"electron_barrier_eV": 1.86, "hole_barrier_eV": 2.31, "work_of_separation_J_per_m2": 1.0, "shortest_distance_across_A": 2.11, "interface_dipole_eV": 0.71}, "standard_errors": {}, "definitions": {"electron_barrier_eV": "The substrate's conduction edge less the Fermi level.", "hole_barrier_eV": "The Fermi level less the substrate's valence edge.", "work_of_separation_J_per_m2": "The energy to part the interface into two relaxed slabs, with the film still strained.", "shortest_distance_across_A": "The shortest distance between an atom of the substrate and one of the film.", "interface_dipole_eV": "How far joining raises the film's levels against the substrate's, from where a common vacuum level puts them."}, "search": ["the learned potential PET-MAD, with D3's dispersion, relaxed 32 placings of 2 pairs of endings, and has a work of separation of 0.95 J/m² for this one", "MgGeN₂ ends, before relaxing and in one cell of its face, in MgGeN₂, MgGeN₂ at 1.8 Å", "NiSb₂ ends, before relaxing and in one cell of its face, in Sb, Ni at 0.9 Å, Sb at 1.8 Å"], "other_endings": ["in the same DFT with MgGeN₂ ending in another arrangement of the same planes, which ranks 0.30 J/m² behind: electron barrier 2.13 eV, hole barrier 2.03 eV, dipole +0.47 eV and work of separation 0.80 J/m², with a bare ionisation energy of 6.50 eV for MgGeN₂ and Sb–N nearest across (its joined cell's furthest atom, of Sb, moved 0.74 Å)"], "bonding": "shortest distance across 2.11 Å (Sb–N, the film's atom first); contacts within 1.17 times their covalent radii and 0.7 Å of both atoms' shortest: Sb–N 3.5 per nm² at 2.11–2.19 Å, Sb–Ge 3.5 per nm² at 2.60–2.79 Å", "structure": {"cell_A": [[5.162, 0.0, 0.0], [0.0, 10.981, 0.0], [0.0, 0.0, 46.08]], "symbols": "N Ge Mg N N Mg Ge N N Ge Mg N N Mg Ge N N Ge Mg N N Mg Ge N N Ge Mg N N Mg Ge N N Ge Mg N N Mg Ge N N Ge Mg N N Mg Ge N N Ge Mg N N Mg Ge N N Ge Mg N N Mg Ge N N Ge Mg N N Mg Ge N N Ge Mg N N Mg Ge N N Ge Mg N N Mg Ge N N Ge Mg N N Mg Ge N Sb Ni Sb Sb Ni Sb Sb Ni Sb Sb Ni Sb Sb Ni Sb Sb Ni Sb Sb Ni Sb Sb Ni Sb Sb Ni Sb Sb Ni Sb Sb Ni Sb Sb Ni Sb", "substrate_atoms": 96, "positions_from_the_learned_potential_A": [[3.08, 2.25, 7.06], [2.46, 0.68, 7.5], [5.08, 2.25, 7.22], [0.71, 0.36, 7.33], [3.29, 5.14, 8.74], [2.57, 3.25, 8.79], [5.14, 5.09, 8.84], [0.48, 3.3, 8.95], [0.49, 0.56, 10.37], [5.11, 2.35, 10.48], [2.59, 0.47, 10.54], [3.26, 2.43, 10.6], [0.68, 3.08, 12.02], [5.16, 5.02, 12.12], [2.54, 3.15, 12.14], [3.07, 4.94, 12.26], [3.07, 2.2, 13.66], [2.54, 0.4, 13.78], [5.16, 2.28, 13.8], [0.68, 0.33, 13.9], [3.26, 5.16, 15.32], [2.58, 3.21, 15.42], [5.12, 5.09, 15.44], [0.49, 3.3, 15.55], [0.49, 0.55, 16.96], [5.12, 2.34, 17.08], [2.58, 0.47, 17.09], [3.26, 2.42, 17.2], [0.68, 3.08, 18.61], [5.16, 5.02, 18.72], [2.54, 3.15, 18.74], [3.07, 4.94, 18.85], [3.07, 2.2, 20.26], [2.54, 0.4, 20.37], [5.16, 2.28, 20.39], [0.69, 0.33, 20.51], [3.27, 5.12, 21.87], [2.59, 3.18, 22.02], [5.12, 5.06, 22.01], [0.48, 3.28, 22.15], [0.48, 0.55, 23.62], [5.15, 2.36, 23.71], [2.6, 0.46, 23.8], [3.28, 2.42, 23.85], [0.71, 3.17, 25.18], [5.15, 5.06, 25.28], [2.51, 3.35, 25.26], [3.03, 5.15, 25.33], [3.08, 7.74, 7.06], [2.46, 6.17, 7.5], [5.08, 7.74, 7.22], [0.71, 5.85, 7.33], [3.29, 10.63, 8.74], [2.57, 8.74, 8.79], [5.14, 10.58, 8.84], [0.48, 8.79, 8.95], [0.49, 6.05, 10.37], [5.11, 7.84, 10.48], [2.59, 5.96, 10.54], [3.26, 7.92, 10.6], [0.68, 8.57, 12.02], [5.16, 10.51, 12.12], [2.54, 8.64, 12.14], [3.07, 10.43, 12.26], [3.07, 7.69, 13.66], [2.54, 5.9, 13.78], [5.16, 7.77, 13.8], [0.68, 5.82, 13.9], [3.26, 10.65, 15.32], [2.58, 8.7, 15.42], [5.12, 10.58, 15.44], [0.49, 8.79, 15.55], [0.49, 6.04, 16.96], [5.12, 7.83, 17.08], [2.58, 5.96, 17.09], [3.26, 7.91, 17.2], [0.68, 8.57, 18.61], [5.16, 10.51, 18.72], [2.54, 8.64, 18.74], [3.07, 10.43, 18.85], [3.07, 7.69, 20.26], [2.54, 5.9, 20.37], [5.16, 7.77, 20.39], [0.69, 5.82, 20.5], [3.26, 10.7, 21.94], [2.57, 8.75, 21.97], [5.12, 10.6, 22.05], [0.48, 8.81, 22.12], [0.48, 6.05, 23.51], [5.12, 7.83, 23.62], [2.55, 6.0, 23.56], [3.27, 7.9, 23.69], [0.69, 8.54, 25.15], [0.03, 10.43, 25.31], [2.5, 8.49, 25.24], [3.08, 10.24, 25.56], [0.9, 4.7, 39.02], [2.14, 6.53, 37.82], [3.77, 4.7, 37.26], [1.02, 6.54, 35.66], [4.71, 4.71, 34.79], [3.22, 6.54, 33.87], [0.63, 4.72, 32.51], [2.12, 6.53, 31.58], [3.62, 4.73, 30.69], [1.17, 6.54, 29.17], [4.69, 4.88, 28.44], [3.2, 6.48, 27.06], [0.9, 8.36, 39.02], [2.14, 10.19, 37.82], [3.77, 8.36, 37.26], [1.02, 10.2, 35.66], [4.71, 8.37, 34.79], [3.22, 10.2, 33.87], [0.64, 8.35, 32.5], [2.13, 10.18, 31.59], [3.61, 8.34, 30.69], [1.03, 10.15, 29.26], [4.7, 8.24, 28.48], [3.38, 10.21, 27.65], [0.9, 1.04, 39.02], [2.14, 2.87, 37.82], [3.77, 1.04, 37.26], [1.02, 2.88, 35.66], [4.71, 1.05, 34.79], [3.22, 2.88, 33.87], [0.66, 1.05, 32.52], [2.12, 2.91, 31.58], [3.6, 1.06, 30.76], [1.09, 2.96, 29.18], [4.75, 1.03, 28.57], [3.48, 2.86, 27.61]], "relaxed_positions_A": [[3.08, 2.25, 7.06], [2.46, 0.68, 7.5], [5.08, 2.25, 7.22], [0.71, 0.36, 7.33], [3.29, 5.14, 8.74], [2.57, 3.25, 8.79], [5.14, 5.09, 8.84], [0.48, 3.3, 8.95], [0.49, 0.56, 10.37], [5.11, 2.35, 10.48], [2.59, 0.47, 10.54], [3.26, 2.43, 10.6], [0.68, 3.08, 12.02], [5.16, 5.02, 12.12], [2.54, 3.15, 12.14], [3.07, 4.94, 12.26], [3.07, 2.2, 13.66], [2.54, 0.4, 13.78], [5.16, 2.28, 13.8], [0.68, 0.33, 13.9], [3.26, 5.16, 15.32], [2.58, 3.21, 15.42], [5.12, 5.09, 15.44], [0.49, 3.3, 15.55], [0.49, 0.55, 16.96], [5.12, 2.34, 17.08], [2.58, 0.47, 17.09], [3.26, 2.42, 17.2], [0.68, 3.08, 18.61], [5.16, 5.02, 18.72], [2.54, 3.15, 18.74], [3.07, 4.94, 18.85], [3.07, 2.2, 20.26], [2.54, 0.4, 20.37], [5.16, 2.28, 20.39], [0.68, 0.33, 20.51], [3.27, 5.12, 21.88], [2.59, 3.17, 22.03], [5.12, 5.06, 22.01], [0.49, 3.27, 22.15], [0.49, 0.55, 23.63], [5.16, 2.36, 23.72], [2.61, 0.46, 23.83], [3.29, 2.43, 23.86], [0.72, 3.19, 25.19], [5.17, 5.07, 25.29], [2.53, 3.36, 25.28], [3.03, 5.17, 25.35], [3.08, 7.74, 7.06], [2.46, 6.17, 7.5], [5.08, 7.74, 7.22], [0.71, 5.85, 7.33], [3.29, 10.63, 8.74], [2.57, 8.74, 8.79], [5.14, 10.58, 8.84], [0.48, 8.79, 8.95], [0.49, 6.05, 10.37], [5.11, 7.84, 10.48], [2.59, 5.96, 10.54], [3.26, 7.92, 10.6], [0.68, 8.57, 12.02], [5.16, 10.51, 12.12], [2.54, 8.64, 12.14], [3.07, 10.43, 12.26], [3.07, 7.69, 13.66], [2.54, 5.9, 13.78], [5.16, 7.77, 13.8], [0.68, 5.82, 13.9], [3.26, 10.65, 15.32], [2.58, 8.7, 15.42], [5.12, 10.58, 15.44], [0.49, 8.79, 15.55], [0.49, 6.04, 16.96], [5.12, 7.83, 17.08], [2.58, 5.96, 17.09], [3.26, 7.91, 17.2], [0.68, 8.57, 18.61], [5.16, 10.51, 18.72], [2.54, 8.64, 18.74], [3.07, 10.43, 18.85], [3.07, 7.69, 20.26], [2.54, 5.9, 20.37], [5.16, 7.77, 20.39], [0.68, 5.82, 20.49], [3.26, 10.71, 21.95], [2.57, 8.76, 21.97], [5.13, 10.6, 22.06], [0.48, 8.81, 22.11], [0.48, 6.04, 23.5], [5.12, 7.82, 23.61], [2.55, 6.0, 23.57], [3.27, 7.91, 23.68], [0.68, 8.53, 25.14], [0.04, 10.42, 25.33], [2.5, 8.48, 25.24], [3.09, 10.22, 25.61], [0.89, 4.69, 39.08], [2.13, 6.52, 37.87], [3.76, 4.69, 37.32], [1.01, 6.52, 35.72], [4.7, 4.69, 34.85], [3.21, 6.52, 33.93], [0.62, 4.71, 32.56], [2.12, 6.51, 31.65], [3.61, 4.71, 30.74], [1.19, 6.54, 29.24], [4.68, 4.91, 28.48], [3.21, 6.51, 27.08], [0.89, 8.35, 39.08], [2.13, 10.18, 37.87], [3.76, 8.35, 37.32], [1.01, 10.18, 35.72], [4.7, 8.35, 34.85], [3.21, 10.19, 33.93], [0.64, 8.33, 32.57], [2.12, 10.16, 31.65], [3.6, 8.32, 30.76], [1.04, 10.12, 29.3], [4.7, 8.2, 28.55], [3.42, 10.19, 27.69], [0.89, 1.03, 39.08], [2.13, 2.86, 37.87], [3.76, 1.03, 37.32], [1.01, 2.86, 35.72], [4.7, 1.03, 34.85], [3.21, 2.86, 33.93], [0.64, 1.05, 32.55], [2.11, 2.91, 31.65], [3.56, 1.05, 30.79], [1.12, 2.95, 29.2], [4.76, 1.02, 28.62], [3.56, 2.86, 27.61]], "largest_force_eV_per_A": 0.019}, "run_times": ["structure search with the learned potential PET-MAD and D3 (132 atoms): 363 s on 16 vCPUs (AMD EPYC).", "r²SCAN+rVV10 potentials and edges of a bulk crystal in our DFT code (16 atoms): 9 s on 16 vCPUs (AMD EPYC).", "HSE06 band edges of a bulk crystal in our DFT code (16 atoms): 14 s on 16 vCPUs (AMD EPYC).", "r²SCAN+rVV10 relaxation of a slab in our DFT code, 5 runs (36 to 132 atoms): 78 to 1,346 s each on 16 vCPUs (AMD EPYC, Intel Xeon).", "r²SCAN+rVV10 single point of a slab in our DFT code, 5 runs (36 to 132 atoms): 61 to 481 s each on 16 vCPUs (AMD EPYC, Intel Xeon)."]}